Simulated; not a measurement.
{"series": "Single impacts of Ar at 35 eV on amorphous Al₂O₃, along the normal, aimed at a point 0.1 Å from the highest atom of the first element in the host's formula", "what_changes": "the surface's ending or coverage, and with it the atoms at the aim", "about": "These values are gathered from the members' own records, and the series may have further members that aren't given here. A pair of members is compared in the methods that have both. The methods disagree on it if two put it in opposite orders, each by more than any stated margin, and it's otherwise too close to tell if one is within that margin. Signs are counted likewise. A percentage is null where the mean size is within the margin. Agreement between methods doesn't show that they're right.", "quantities": [{"quantity": "the share of its energy that the projectile takes away, in %", "methods_and_checks": ["Each value is from one trajectory of a neutral atom into a slab at rest, by Born–Oppenheimer dynamics in VASP in the functional that is named. It hasn't been checked against measurements. The periodic cells are small, which can change what leaves and the damage. Such cells were tested against much larger ones with Ar, on a learned potential. Where either cell lost an atom off its top, both lost as many in about 70%. The counts of broken bonds differed by 28% of their mean. Bonds are judged by distance."], "members": [{"member": "a rearranged form of amorphous Al₂O₃ with F", "note": "In r²SCAN: The Ar is reflected, and keeps 1.36 eV (3.9% of its energy). Nothing else leaves within 282 fs. Once relaxed, atoms of the slab that have moved by over 1 Å: 2 Al and 2 F (the deepest began 3.1 Å beneath the host's top). The furthest move is 2.26 Å. Bonds between its remaining atoms that are broken: 2 Al–O and 2 Al–F. New ones: 4 Al–O and 2 Al–F (1.66 to 2.18 Å).", "r²SCAN": 3.9}, {"member": "bare amorphous Al₂O₃", "note": "In r²SCAN: The Ar is reflected, and keeps 1.37 eV (3.9% of its energy). Nothing else leaves within 239 fs. Once relaxed, atoms of the slab that have moved by over 1 Å: none. The furthest move is 0.83 Å. Bonds between its remaining atoms that are broken: 2 Al–O. New ones: 4 Al–O (1.82 to 2.15 Å).", "r²SCAN": 3.9}]}, {"quantity": "the projectile's greatest depth beneath the top layer of Al atoms, in Å", "methods_and_checks": ["Each value is from one trajectory of a neutral atom into a slab at rest, by Born–Oppenheimer dynamics in VASP in the functional that is named. It hasn't been checked against measurements. That layer's height is the one above which the slab at rest has about one such atom per 30 Å²."], "members": [{"member": "a rearranged form of amorphous Al₂O₃ with F", "note": "Its highest Al, which is bonded to 3 O and 1 F, lies 0.9 Å above that layer, and its highest atom of any kind 2.3 Å.", "r²SCAN": -2.04}, {"member": "bare amorphous Al₂O₃", "note": "Its highest Al, which is bonded to 3 O, lies 0.8 Å above that layer, and its highest atom of any kind 1.3 Å.", "r²SCAN": -1.84}]}, {"quantity": "the greatest kinetic energy of any of the slab's atoms, in eV", "methods_and_checks": ["Each value is from one trajectory of a neutral atom into a slab at rest, by Born–Oppenheimer dynamics in VASP in the functional that is named. It hasn't been checked against measurements."], "members": [{"member": "a rearranged form of amorphous Al₂O₃ with F", "r²SCAN": 16.31}, {"member": "bare amorphous Al₂O₃", "r²SCAN": 23.51}]}, {"quantity": "the potential energy at the step with the greatest force on the projectile, in eV", "methods_and_checks": ["Single points in VASP on structures from one r²SCAN trajectory for each member, counted from the slab at rest and the projectile far away. All the methods share those structures, and what an impact leaves is partly chance, so their agreement doesn't make a jump between members a trend. No such energy has been checked against a measurement."], "members": [{"member": "a rearranged form of amorphous Al₂O₃ with F", "r²SCAN": 8.89, "r²SCAN+rVV10": 8.79, "PBEsol": 8.4, "RPBE": 9.19}, {"member": "bare amorphous Al₂O₃", "r²SCAN": 17.67, "r²SCAN+rVV10": 17.54, "PBEsol": 17.16, "RPBE": 18.37}], "agreement": {"margin": 0.2, "all methods": {"on_each_member's_sign": {"agree": 2, "disagree": 0}, "on_each_pair's_order": {"agree": 1, "disagree": 0}}, "r²SCAN+rVV10 against r²SCAN": {"on_each_member's_sign": {"agree": 2, "disagree": 0}, "on_each_pair's_order": {"agree": 1, "disagree": 0}, "mean_difference": -0.115, "mean_absolute_difference_as_percent_of_the_mean_size": 0.9, "mean_absolute_difference_in_changes_between_members_as_percent_of_their_mean_size": 0.3}, "PBEsol against r²SCAN": {"on_each_member's_sign": {"agree": 2, "disagree": 0}, "on_each_pair's_order": {"agree": 1, "disagree": 0}, "mean_difference": -0.5, "mean_absolute_difference_as_percent_of_the_mean_size": 3.8, "mean_absolute_difference_in_changes_between_members_as_percent_of_their_mean_size": 0.2}, "RPBE against r²SCAN": {"on_each_member's_sign": {"agree": 2, "disagree": 0}, "on_each_pair's_order": {"agree": 1, "disagree": 0}, "mean_difference": 0.5, "mean_absolute_difference_as_percent_of_the_mean_size": 3.8, "mean_absolute_difference_in_changes_between_members_as_percent_of_their_mean_size": 4.6}}}, {"quantity": "the lasting energy of the relaxed slab and of all that left it, in eV", "methods_and_checks": ["Single points in VASP on structures from one r²SCAN trajectory for each member, counted from the slab at rest and the projectile far away. All the methods share those structures, and what an impact leaves is partly chance, so their agreement doesn't make a jump between members a trend. No such energy has been checked against a measurement. The periodic cells are small, which can change what leaves and the damage. Such cells were tested against much larger ones with Ar, on a learned potential. Where either cell lost an atom off its top, both lost as many in about 70%. The counts of broken bonds differed by 28% of their mean. Bonds are judged by distance."], "members": [{"member": "a rearranged form of amorphous Al₂O₃ with F", "r²SCAN": 1.39, "r²SCAN+rVV10": 1.36, "PBEsol": 1.08, "RPBE": 0.97}, {"member": "bare amorphous Al₂O₃", "r²SCAN": 0.29, "r²SCAN+rVV10": 0.28, "PBEsol": 0.21, "RPBE": 0.29}], "agreement": {"margin": 0.3, "all methods": {"on_each_member's_sign": {"agree": 1, "disagree": 0, "too_close_to_tell": 1}, "on_each_pair's_order": {"agree": 1, "disagree": 0}}, "r²SCAN+rVV10 against r²SCAN": {"on_each_member's_sign": {"agree": 1, "disagree": 0, "too_close_to_tell": 1}, "on_each_pair's_order": {"agree": 1, "disagree": 0}, "mean_difference": -0.02, "mean_absolute_difference_as_percent_of_the_mean_size": 2.4, "mean_absolute_difference_in_changes_between_members_as_percent_of_their_mean_size": 1.8}, "PBEsol against r²SCAN": {"on_each_member's_sign": {"agree": 1, "disagree": 0, "too_close_to_tell": 1}, "on_each_pair's_order": {"agree": 1, "disagree": 0}, "mean_difference": -0.195, "mean_absolute_difference_as_percent_of_the_mean_size": 23.2, "mean_absolute_difference_in_changes_between_members_as_percent_of_their_mean_size": 20.9}, "RPBE against r²SCAN": {"on_each_member's_sign": {"agree": 1, "disagree": 0, "too_close_to_tell": 1}, "on_each_pair's_order": {"agree": 1, "disagree": 0}, "mean_difference": -0.21, "mean_absolute_difference_as_percent_of_the_mean_size": 25.0, "mean_absolute_difference_in_changes_between_members_as_percent_of_their_mean_size": 38.2}}}]}